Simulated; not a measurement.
{"material": "Fm-3m SnF₃(111) on R-3 CaSnO₃(01-12)", "family": "junctions of semiconductors and insulators", "design": {"substrate": "CaSnO3 R-3", "film": "SnF3", "fit": 1}, "method": "One abrupt interface between two stoichiometric slabs in vacuum, at 0 K, with the film strained to the substrate. Indices are on the axes of each space group's standard setting. Each crystal was relaxed beforehand in r²SCAN+rVV10 in VASP. The learned potential PET-MAD ranked its faces and endings, and with D3 chose the arrangement, and but for magnetic metals and some other magnets set the film's thinning and inner displacements and each slab's far face, which DFT holds as they are. r²SCAN+rVV10 in our DFT code (PAW, 480 eV, dipole correction) relaxed up to 6 Å on each side of the interface, and the same atoms of each slab alone, for up to three pairs of endings. The values are those of the pair with the highest work of separation less the cost of its two cuts, which is the potential's less what the bare slabs gain in DFT. Band edges are those of the unstrained bulk crystals in HSE06, plus any spin–orbit shift from r²SCAN in VASP, lined up by the atoms' potentials in each slab's middle, and followed to the interface along any field there.", "check_against_measurements": {"summary": "The valence offsets were compared with published measurements on 103 pairs, whatever face was measured, and the conduction offsets on 40, many of them derived from measured gaps. They were 0.91 and 0.93 eV off (root mean square). Half of the valence offsets were within 0.38 eV, but 19 missed by over 1 eV, and the worst by 3.9 eV. Sorted afterwards, those with a face that is said to be made neutral by a partly filled plane, or with a warning of a field, did no better than predicting no change, and those with a gap of over 6 eV were about 1.2 eV off. The work and the dipole are unchecked. About a fifth of the library was added after this comparison: most of its magnets, ordered alloys and semimetals, every crystal of over 24 atoms, and those with Pr, Nd or a noble gas.", "properties": {"valence offset": {"bar": "missed, with a mean error in a change of 0.92 eV, against a bar of 0.35 and 1.76 for predicting no change", "least_change_taken_as_resolved": "0.95 eV"}, "conduction offset": {"bar": "missed, with a mean error in a change of 0.70 eV, against a bar of 0.35 and 1.42 for predicting no change", "least_change_taken_as_resolved": "0.95 eV"}}}, "known_limit": "Our DFT code often warns that a k-mesh, which is shifted off Γ, lacks the crystal's symmetry. For 107 bulk crystals with that warning, the HSE06 gaps were within 0.1 eV of VASP's. Its effect on the slabs is untested.", "warnings": ["Nothing tests how far the two crystals would react in time, or whether this interface could be grown. Other faces, endings or oxygen contents can give very different values."], "caution": "Some of these results are doubtful; see the notes after them.", "substrate": {"formula": "CaSnO3", "space_group": "R-3", "lattice_lengths_A": [5.504, 5.504, 15.254], "face": "(01-12)", "cells_in_the_ending": 1, "outer_planes_before_relaxing": "O₂, CaSn at 0.5 Å, O₂ at 1.3 Å, CaSnO at 2.2 Å", "on_the_relaxed_bare_face": "each element's outermost atom lies at a depth of 0.0 Å for O, 0.3 Å for Ca and 0.7 Å for Sn", "hse06_gap_eV": 4.8, "r2scan_rvv10_gap_without_spin_orbit_coupling_eV": 3.74, "spin_orbit_coupling_included": true, "bare_ionisation_energy_eV": 7.04, "bare_electron_affinity_eV": 2.23}, "film": {"formula": "SnF3", "space_group": "Fm-3m", "lattice_lengths_A": [8.683, 8.683, 8.683], "face": "(111)", "cells_in_the_ending": 2, "outer_planes_before_relaxing": "Sn, F₆ at 1.4 Å, Sn₂ at 2.5 Å", "on_the_relaxed_bare_face": "each element's outermost atom lies at a depth of 0.0 Å for F and 0.1 Å for Sn", "note": "The lattice lengths are the unstrained crystal's, and the bare levels the strained film's.", "hse06_gap_eV": 3.97, "r2scan_rvv10_gap_without_spin_orbit_coupling_eV": 3.2, "spin_orbit_coupling_included": true, "bare_ionisation_energy_eV": 7.34, "bare_electron_affinity_eV": 3.37}, "fit": "2 cells of SnF₃(111) on 2 of CaSnO₃(01-12), with [1-10] along [01-1-1], in 66.0 Å² and 164 atoms; the film is strained by +3.5% and −2.3% in the plane and −0.9% along its normal", "values": {"valence_offset_eV": 0.79, "conduction_offset_eV": -0.05, "work_of_separation_J_per_m2": 1.15, "shortest_distance_across_A": 2.01, "interface_dipole_eV": 1.09, "alignment": "between types I and II, as the two conduction edges are nearly level"}, "standard_errors": {}, "definitions": {"valence_offset_eV": "The film's valence edge less the substrate's.", "conduction_offset_eV": "The film's conduction edge less the substrate's.", "work_of_separation_J_per_m2": "The energy to part the interface into two relaxed slabs, with the film still strained.", "shortest_distance_across_A": "The shortest distance between an atom of the substrate and one of the film.", "interface_dipole_eV": "How far joining raises the film's levels against the substrate's, from where a common vacuum level puts them."}, "search": ["the learned potential PET-MAD, with D3's dispersion, relaxed 32 placings, and has a work of separation of 1.15 J/m² for this one", "CaSnO₃ ends, before relaxing and in one cell of its face, in O₂, CaSn at 0.5 Å, O₂ at 1.3 Å, CaSnO at 2.2 Å", "SnF₃(111) is made neutral by a partly filled outer plane, and ends, before relaxing and in 2 cells of its face, in Sn, F₆ at 1.4 Å, Sn₂ at 2.5 Å"], "other_endings": [], "bonding": "shortest distance across 2.01 Å (Sn–O, the film's atom first); contacts within 1.17 times their covalent radii and 0.7 Å of both atoms' shortest: Sn–O 4.5 per nm² at 2.01–2.22 Å, F–Sn 3.0 per nm² at 2.06–2.15 Å, F–Ca 4.5 per nm² at 2.23–2.42 Å", "structure": {"cell_A": [[0.0, 5.996, 0.0], [-11.007, 0.0, 0.0], [0.0, 0.0, 50.4]], "symbols": "O O Ca Sn O O Sn Ca O O O O Ca Sn O O Sn Ca O O O O Ca Sn O O Sn Ca O O O O Ca Sn O O Sn Ca O O O O Ca Sn O O Sn Ca O O O O Ca Sn O O Sn Ca O O O O Ca Sn O O Sn Ca O O O O Ca Sn O O Sn Ca O O O O Ca Sn O O Sn Ca O O O O Ca Sn O O Sn Ca O O Sn F F F F F F Sn Sn F F F F F F Sn Sn F F F F F F Sn Sn F F F F F F Sn Sn F F F F F F Sn Sn F F F F F F Sn Sn F F F F F F Sn Sn F F F F F F Sn", "substrate_atoms": 100, "positions_from_the_learned_potential_A": [[-4.89, 4.53, 6.52], [-3.82, 1.42, 6.79], [-2.9, 3.56, 6.8], [-10.96, 0.31, 7.17], [-1.16, 1.91, 7.59], [-1.7, 5.29, 7.85], [-2.78, 0.9, 8.55], [-5.54, 3.63, 8.66], [-4.55, 5.94, 8.98], [-3.4, 2.86, 9.1], [-2.07, 0.98, 10.49], [-0.96, 3.86, 10.77], [-5.52, 0.1, 10.97], [-2.75, 2.9, 11.05], [-3.88, 4.47, 11.75], [-4.38, 1.83, 11.92], [-5.5, 3.41, 12.61], [-2.75, 0.2, 12.74], [-1.79, 2.45, 12.9], [-0.67, 5.35, 13.16], [-4.84, 3.48, 14.55], [-3.71, 0.39, 14.81], [-2.75, 2.63, 14.97], [-0.0, 5.42, 15.1], [-1.12, 1.0, 15.79], [-1.63, 4.36, 15.96], [-2.75, 5.94, 16.65], [-5.5, 2.73, 16.78], [-4.54, 4.97, 16.94], [-3.42, 1.88, 17.2], [-2.09, 0.01, 18.59], [-0.96, 2.91, 18.85], [-5.5, 5.16, 19.01], [-2.75, 1.95, 19.14], [-3.88, 3.52, 19.83], [-4.38, 0.89, 20.01], [-5.51, 2.47, 20.69], [-2.76, 5.24, 20.82], [-1.79, 1.5, 20.99], [-0.66, 4.42, 21.21], [-4.87, 2.49, 22.6], [-3.72, 5.46, 22.89], [-2.83, 1.64, 23.03], [-11.0, 4.51, 23.14], [-1.13, 0.04, 23.92], [-1.6, 3.35, 23.86], [-2.73, 4.85, 24.65], [-5.41, 1.85, 25.35], [-4.42, 3.81, 24.88], [-3.44, 0.49, 25.63], [-10.39, 4.53, 6.52], [-9.32, 1.42, 6.79], [-8.4, 3.56, 6.8], [-5.46, 0.31, 7.17], [-6.67, 1.91, 7.59], [-7.2, 5.29, 7.85], [-8.28, 0.9, 8.55], [-0.04, 3.63, 8.66], [-10.05, 5.94, 8.98], [-8.9, 2.86, 9.1], [-7.58, 0.98, 10.49], [-6.46, 3.86, 10.77], [-0.02, 0.1, 10.97], [-8.26, 2.9, 11.05], [-9.38, 4.47, 11.75], [-9.88, 1.83, 11.92], [-11.01, 3.41, 12.61], [-8.26, 0.2, 12.74], [-7.29, 2.45, 12.9], [-6.17, 5.35, 13.16], [-10.34, 3.48, 14.55], [-9.22, 0.39, 14.81], [-8.26, 2.63, 14.97], [-5.5, 5.42, 15.1], [-6.63, 1.0, 15.79], [-7.13, 4.36, 15.96], [-8.26, 5.94, 16.65], [-11.01, 2.73, 16.78], [-10.05, 4.97, 16.94], [-8.92, 1.88, 17.2], [-7.59, 0.01, 18.59], [-6.47, 2.91, 18.85], [-11.01, 5.16, 19.01], [-8.26, 1.95, 19.14], [-9.38, 3.52, 19.83], [-9.88, 0.89, 20.01], [-11.0, 2.46, 20.71], [-8.24, 5.24, 20.78], [-7.31, 1.5, 20.98], [-6.17, 4.42, 21.27], [-10.27, 2.58, 22.64], [-9.19, 5.44, 22.82], [-8.2, 1.68, 23.05], [-5.48, 4.42, 23.22], [-6.59, 0.07, 24.02], [-7.14, 3.4, 24.07], [-8.24, 5.01, 24.62], [-0.06, 1.93, 25.01], [-10.04, 4.02, 25.03], [-9.3, 0.54, 25.44], [-0.06, 3.21, 43.79], [-1.5, 4.53, 42.82], [-1.18, 1.32, 43.47], [-10.51, 2.77, 41.82], [-8.56, 2.69, 43.53], [-9.24, 4.99, 42.33], [-3.63, 5.97, 43.88], [-8.45, 3.31, 41.68], [-2.54, 0.25, 42.34], [-3.36, 1.96, 41.78], [-3.72, 5.18, 41.14], [-6.57, 3.81, 41.51], [-8.89, 3.99, 39.89], [-8.12, 1.52, 41.01], [-1.25, 0.35, 40.88], [-4.56, 3.34, 40.07], [-9.99, 0.17, 39.93], [-5.7, 4.88, 38.67], [-5.69, 1.68, 38.65], [-2.58, 3.25, 38.65], [-0.19, 1.88, 38.67], [-0.18, 4.68, 38.65], [-8.09, 0.25, 38.65], [-0.97, 3.27, 37.5], [-6.47, 0.27, 37.5], [-7.25, 1.66, 36.33], [-7.24, 4.86, 36.35], [-10.36, 3.3, 36.35], [-1.75, 4.66, 36.33], [-1.74, 1.86, 36.35], [-4.85, 0.3, 36.35], [-8.31, 3.27, 35.02], [-2.8, 0.27, 35.02], [-9.36, 4.88, 33.7], [-9.36, 1.68, 33.68], [-6.25, 3.25, 33.68], [-3.86, 1.88, 33.7], [-3.85, 4.68, 33.68], [-0.75, 0.25, 33.68], [-4.64, 3.27, 32.53], [-10.14, 0.27, 32.53], [-10.92, 1.66, 31.36], [-10.91, 4.86, 31.38], [-3.02, 3.3, 31.39], [-5.41, 4.66, 31.36], [-5.41, 1.86, 31.38], [-8.52, 0.3, 31.39], [-1.23, 3.37, 30.01], [-6.58, 0.07, 29.97], [-2.28, 5.25, 28.62], [-2.52, 1.74, 29.29], [-8.54, 4.72, 29.16], [-8.12, 1.87, 29.5], [-6.12, 3.79, 28.86], [-4.81, 0.2, 28.27], [-7.82, 3.2, 28.11], [-3.04, 0.78, 27.58], [-3.97, 2.49, 27.19], [-1.56, 4.47, 26.31], [-6.98, 1.86, 26.94], [-7.61, 4.59, 26.63], [-9.64, 2.85, 27.43], [-1.16, 1.32, 26.95], [-10.45, 5.27, 26.83]], "relaxed_positions_A": [[-4.89, 4.53, 6.52], [-3.82, 1.42, 6.79], [-2.9, 3.56, 6.8], [-10.96, 0.31, 7.17], [-1.16, 1.91, 7.59], [-1.7, 5.29, 7.85], [-2.78, 0.9, 8.55], [-5.54, 3.63, 8.66], [-4.55, 5.94, 8.98], [-3.4, 2.86, 9.1], [-2.07, 0.98, 10.49], [-0.96, 3.86, 10.77], [-5.52, 0.1, 10.97], [-2.75, 2.9, 11.05], [-3.88, 4.47, 11.75], [-4.38, 1.83, 11.92], [-5.5, 3.41, 12.61], [-2.75, 0.2, 12.74], [-1.79, 2.45, 12.9], [-0.67, 5.35, 13.16], [-4.84, 3.48, 14.55], [-3.71, 0.39, 14.81], [-2.75, 2.63, 14.97], [0.0, 5.42, 15.1], [-1.12, 1.0, 15.79], [-1.63, 4.36, 15.96], [-2.75, 5.94, 16.65], [-5.5, 2.73, 16.78], [-4.54, 4.97, 16.94], [-3.42, 1.88, 17.2], [-2.09, 0.01, 18.59], [-0.96, 2.91, 18.85], [-5.5, 5.16, 19.01], [-2.75, 1.95, 19.14], [-3.88, 3.52, 19.83], [-4.38, 0.89, 20.01], [-5.51, 2.47, 20.69], [-2.76, 5.24, 20.82], [-1.79, 1.51, 20.99], [-0.66, 4.43, 21.21], [-4.87, 2.49, 22.59], [-3.72, 5.46, 22.89], [-2.82, 1.64, 23.03], [-11.0, 4.51, 23.13], [-1.13, 0.05, 23.93], [-1.6, 3.35, 23.85], [-2.73, 4.85, 24.66], [-5.4, 1.84, 25.37], [-4.42, 3.8, 24.87], [-3.45, 0.46, 25.65], [-10.39, 4.53, 6.52], [-9.32, 1.42, 6.79], [-8.4, 3.56, 6.8], [-5.46, 0.31, 7.17], [-6.67, 1.91, 7.59], [-7.2, 5.29, 7.85], [-8.28, 0.9, 8.55], [-0.04, 3.63, 8.66], [-10.05, 5.94, 8.98], [-8.9, 2.86, 9.1], [-7.58, 0.98, 10.49], [-6.46, 3.86, 10.77], [-0.02, 0.1, 10.97], [-8.26, 2.9, 11.05], [-9.38, 4.47, 11.75], [-9.88, 1.83, 11.92], [-11.01, 3.41, 12.61], [-8.26, 0.2, 12.74], [-7.29, 2.45, 12.9], [-6.17, 5.35, 13.16], [-10.34, 3.48, 14.55], [-9.22, 0.39, 14.81], [-8.26, 2.63, 14.97], [-5.5, 5.42, 15.1], [-6.63, 1.0, 15.79], [-7.13, 4.36, 15.96], [-8.26, 5.94, 16.65], [-11.01, 2.73, 16.78], [-10.05, 4.97, 16.94], [-8.92, 1.88, 17.2], [-7.59, 0.01, 18.59], [-6.47, 2.91, 18.85], [-11.01, 5.16, 19.01], [-8.26, 1.95, 19.14], [-9.38, 3.52, 19.83], [-9.88, 0.89, 20.01], [-11.0, 2.47, 20.7], [-8.24, 5.24, 20.78], [-7.3, 1.5, 20.98], [-6.17, 4.42, 21.27], [-10.26, 2.58, 22.63], [-9.19, 5.44, 22.82], [-8.19, 1.69, 23.05], [-5.48, 4.42, 23.22], [-6.59, 0.07, 24.03], [-7.14, 3.41, 24.07], [-8.24, 5.01, 24.61], [-0.06, 1.95, 25.02], [-10.04, 4.03, 25.02], [-9.31, 0.54, 25.44], [-0.06, 3.21, 43.75], [-1.5, 4.53, 42.78], [-1.18, 1.32, 43.43], [-10.51, 2.77, 41.78], [-8.56, 2.69, 43.49], [-9.24, 4.99, 42.3], [-3.63, 5.97, 43.84], [-8.45, 3.31, 41.64], [-2.54, 0.25, 42.3], [-3.36, 1.96, 41.74], [-3.72, 5.17, 41.1], [-6.56, 3.81, 41.47], [-8.89, 3.99, 39.85], [-8.12, 1.51, 40.97], [-1.25, 0.35, 40.84], [-4.56, 3.34, 40.03], [-9.99, 0.16, 39.9], [-5.69, 4.88, 38.63], [-5.69, 1.68, 38.61], [-2.58, 3.25, 38.61], [-0.19, 1.88, 38.63], [-0.18, 4.68, 38.61], [-8.08, 0.25, 38.61], [-0.97, 3.27, 37.46], [-6.47, 0.27, 37.46], [-7.25, 1.66, 36.29], [-7.24, 4.85, 36.31], [-10.36, 3.29, 36.32], [-1.74, 4.66, 36.29], [-1.74, 1.86, 36.31], [-4.85, 0.3, 36.32], [-8.31, 3.27, 34.98], [-2.8, 0.27, 34.98], [-9.36, 4.88, 33.66], [-9.36, 1.68, 33.64], [-6.25, 3.25, 33.64], [-3.86, 1.88, 33.66], [-3.85, 4.68, 33.64], [-0.75, 0.25, 33.64], [-4.64, 3.27, 32.49], [-10.14, 0.27, 32.49], [-10.92, 1.66, 31.33], [-10.91, 4.85, 31.34], [-3.02, 3.29, 31.35], [-5.41, 4.66, 31.33], [-5.41, 1.86, 31.34], [-8.52, 0.3, 31.35], [-1.21, 3.34, 30.02], [-6.59, 0.09, 29.98], [-2.29, 5.23, 28.62], [-2.49, 1.73, 29.29], [-8.55, 4.72, 29.15], [-8.12, 1.87, 29.49], [-6.12, 3.79, 28.83], [-4.81, 0.21, 28.27], [-7.83, 3.21, 28.12], [-3.04, 0.77, 27.59], [-3.95, 2.48, 27.19], [-1.54, 4.45, 26.3], [-6.99, 1.88, 26.93], [-7.62, 4.58, 26.62], [-9.65, 2.85, 27.43], [-1.16, 1.3, 26.94], [-10.45, 5.26, 26.82]], "largest_force_eV_per_A": 0.079}, "notes_on_the_results": {"warnings": ["SnF₃'s bare levels, and so the dipole, are those of its partly filled plane, and may be far from a real surface's. So may the line-up, where the crystals hardly bond.", "The joined cell has rearranged, moving an atom of F in SnF₃ by 2.1 Å, and another search could end elsewhere.", "Alone, the slab of SnF₃ has rearranged, moving an atom of F by 2.2 Å. Its bare levels are that slab's, and the work is measured against it.", "In the joined cell, through much of the slab of SnF₃, some distances between neighbours have changed by about 0.6 Å beyond any strain, so it may no longer have the structure that is named."]}, "run_times": ["structure search with the learned potential PET-MAD and D3 (164 atoms): 690 s on 16 vCPUs (AMD EPYC).", "r²SCAN+rVV10 potentials and edges of a bulk crystal in our DFT code, 2 runs (8 to 10 atoms): 5 to 6 s each on 16 vCPUs (AMD EPYC).", "HSE06 band edges of a bulk crystal in our DFT code, 2 runs (8 to 10 atoms): 7 to 25 s each on 16 vCPUs (AMD EPYC, Intel Xeon).", "r²SCAN+rVV10 relaxation of a slab in our DFT code, 3 runs (64 to 164 atoms): 97 to 738 s each on 16 vCPUs (Intel Xeon).", "r²SCAN+rVV10 single point of a slab in our DFT code, 3 runs (64 to 164 atoms): 35 to 261 s each on 16 vCPUs (Intel Xeon)."]}